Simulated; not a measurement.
{"formula": "Mn4AlGe", "space_group": "Pmc2_1", "property": "plasma frequency and Fermi velocity", "method": {"name": "r²SCAN", "program": "The DFT code and BoltzTraP2 26.3.1", "known_error": "In our tests on 28 metals, its plasma frequencies missed the measured ones by 13% in the median and were mostly too high, most of all in the magnets Fe and FeSn, at 1.7 and 2.6 times the measured."}, "notes": ["BoltzTraP2 interpolated the bands from 2350 irreducible k-points. The sums over the Fermi surface are at 300 K, without spin–orbit coupling. The plasma frequency is Drude's, unscreened. All electrons are taken to have one mean free path λ, which isn't calculated. Correlations that make electrons heavier are left out.", "These are the figures of the magnetic order that is given, and can change much with that order.", "The remaining notes are on the crystal's structure and ground state.", "r²SCAN can give a metal moments that are too large, or that the real one lacks, and can choose the wrong order.", "r²SCAN's large moments on Mn made several metals' volumes over 5% too large in our tests."], "structure": {"cell": {"a": 3.874, "b": 8.13, "c": 5.394}, "sites": [["Mn", "2a", 0, -0.0006, 0], ["Mn", "2a", 0, 0.3325, 0.4631], ["Mn", "2b", 0.5, 0.1778, 0.7403], ["Mn", "2b", 0.5, 0.4849, 0.2096], ["Al", "2a", 0, 0.342, 0.9415], ["Ge", "2b", 0.5, 0.159, 0.2376]], "relaxed_in": "r²SCAN", "starting_structure": "a guess, made by putting other elements into another crystal's structure, and relaxing or resizing it with learned potentials"}, "values": {"plasma_frequency_eV": 2.24, "rms_fermi_velocity_1e5_m_per_s": 1.95, "resistivity_times_mean_free_path_1e-16_ohm_m2": 20.8, "lowest_plasma_frequency_eV": 1.85, "highest_plasma_frequency_eV": 2.43, "resistivity_times_mean_free_path_along_best_axis_1e-16_ohm_m2": 16.5, "resistivity_times_mean_free_path_along_worst_axis_1e-16_ohm_m2": 30.8}, "ground_state": {"method": "r²SCAN", "program": "dft", "energy_above_hull_meV_per_atom": 39, "magnetic_order": "antiferromagnetic"}, "notes_on_the_results": {"notes": ["The plasma frequency is 2.43 eV along a, 2.40 along c and 1.85 along b, with a root mean square of 2.24. On their own k-mesh, these sums have 0.72 states per eV and atom at the Fermi level.", "The resistivity times λ is 16.5 × 10⁻¹⁶ Ω m² along a, 19.5 along c and 30.8 along b, with a harmonic mean of 20.8."]}, "run_times": {"this_property": ["r²SCAN single point with band energies, 11 runs (12 atoms, 528 k-points, spin-polarised): from 64 s (bands at 330 k-points) to 2.5 min (bands at 588 k-points) on 16 vCPUs (AMD EPYC), summing to 17 min.", "BoltzTraP2, band interpolation and Boltzmann transport, 4 runs (12 atoms, 14 bands): from 4 s (130 irreducible k-points) to 26 s (2,350 irreducible k-points) on 4 vCPUs (Intel Xeon), summing to 40 s.", "Together these used 4.7 vCPU-hours."]}}